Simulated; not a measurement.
{"material": "Immm V₃B₄(001) on P4₂/mnm TiO₂(100)", "family": "metals on semiconductors and insulators", "design": {"substrate": "TiO2", "film": "V3B4", "fit": 1}, "method": "One abrupt interface between two stoichiometric slabs in vacuum, at 0 K, with the film strained to the substrate. Indices are on the axes of each space group's standard setting. Each crystal was relaxed beforehand in r²SCAN+rVV10 in VASP. The learned potential PET-MAD ranked its faces and endings, and with D3 chose the arrangement, and but for magnetic metals and some other magnets set the film's thinning and inner displacements and each slab's far face, which DFT holds as they are. r²SCAN+rVV10 in our DFT code (PAW, 480 eV, dipole correction) relaxed up to 6 Å on each side of the interface, and the same atoms of each slab alone, for up to three pairs of endings. The values are those of the pair with the highest work of separation less the cost of its two cuts, which is the potential's less what the bare slabs gain in DFT. Band edges are those of the unstrained bulk crystals in HSE06, plus any spin–orbit shift from r²SCAN in VASP, lined up by the atoms' potentials in each slab's middle, and followed to the interface along any field there.", "check_against_measurements": {"summary": "The barriers were compared with published measurements on 249 pairs, whatever face was measured and with a pair's two barriers related by its measured gap, and were 0.45 eV off for electrons and 0.53 for holes (root mean square), with the largest misses on wide gaps. Their differences between two substrates under one metal beat predicting none, though for electrons only narrowly without the gaps of over 5 eV, but those between two metals on one substrate didn't: they were 0.44 eV off against 0.38, though 70% of those measured at 0.2 eV or more had the right sign. The works were compared with those of 62 pairs, mostly from liquid drops on ceramics or glass and then raised by 28% (the median by which the solid metals' calculated surface energies exceed their liquids' measured surface tensions), and were 0.76 J/m² too high on average, most of all on nitrides, SiC and diamond, and their differences were worse than predicting none (1.04 against 0.54 J/m²). The dipole is unchecked. Where two metals' barriers were calculated to differ by 0.65 eV or more, the measured difference was typically a third of that, so a ranking of metals is the calculation's, and may not hold in real contacts. The 25 electron barriers that were calculated at 0.6 eV or less, with 1.5 eV or more for holes, were 0.5 eV too low on average. About a fifth of the library was added after this comparison: most of its magnets, ordered alloys and semimetals, every crystal of over 24 atoms, and those with Pr, Nd or a noble gas. Eleven electron barriers with those metals, seven of them Cr's, were then 0.77 eV off, or 0.43 without Cr on BN, which was 2.2 eV too low. Three more were stopped unfinished.", "properties": {"electron barrier": {"bar": "missed, with an error in a change of substrate of 0.63 eV, against a bar of 0.40 and 1.31 for predicting no change", "least_change_taken_as_resolved": "0.65 eV"}, "hole barrier": {"bar": "missed, with an error in a change of substrate of 0.80 eV, against a bar of 0.40 and 1.71 for predicting no change", "least_change_taken_as_resolved": "0.8 eV"}}, "failed": {"a barrier's change between two metals on one substrate": "an error of 0.44 eV, against a bar of 0.40 and 0.38 for predicting no change", "work of separation": "an error in a change of 1.04 J/m², against a bar of 0.45 and 0.54 for predicting no change"}}, "known_limit": "Against measurements of liquid metals on crystals with a gap, this method's works of separation did worse than predicting no change. They are those of ideal, clean faces, and can be many times the measured ones, above all on diamond, SiC and nitrides.", "warnings": ["Nothing tests how far the two crystals would react in time, or whether this interface could be grown. Other faces, endings or oxygen contents can give very different values."], "caution": "Some of these results are doubtful; see the notes after them.", "substrate": {"formula": "TiO2", "space_group": "P4_2/mnm", "lattice_lengths_A": [4.587, 4.587, 2.957], "face": "(100)", "cells_in_the_ending": 1, "outer_planes_before_relaxing": "O, Ti at 0.9 Å, O at 1.8 Å, O at 2.3 Å", "on_the_relaxed_bare_face": "each element's outermost atom lies at a depth of 0.0 Å for O and 1.0 Å for Ti", "hse06_gap_eV": 3.37, "r2scan_rvv10_gap_without_spin_orbit_coupling_eV": 2.21, "spin_orbit_coupling_included": false, "bare_ionisation_energy_eV": 8.38, "bare_electron_affinity_eV": 5.0}, "film": {"formula": "V3B4", "space_group": "Immm", "lattice_lengths_A": [2.967, 3.022, 13.148], "face": "(001)", "cells_in_the_ending": 1, "outer_planes_before_relaxing": "V, B at 0.7 Å, B at 1.6 Å, V at 2.5 Å", "on_the_relaxed_bare_face": "each element's outermost atom lies at a depth of 0.0 Å for V and 0.6 Å for B", "note": "The lattice lengths are the unstrained crystal's, and the bare levels the strained film's.", "bare_work_function_eV": 4.06}, "fit": "3 cells of V₃B₄(001) on 2 of TiO₂(100), with [100] along [001], in 27.1 Å² and 90 atoms; the film is strained by +1.2% and −0.3% in the plane and −0.1% along its normal", "values": {"electron_barrier_eV": 0.48, "hole_barrier_eV": 2.89, "work_of_separation_J_per_m2": 2.52, "shortest_distance_across_A": 1.85, "interface_dipole_eV": -1.43}, "standard_errors": {"electron_barrier_eV": 0.2, "hole_barrier_eV": 0.2, "interface_dipole_eV": 0.2}, "definitions": {"electron_barrier_eV": "The substrate's conduction edge less the Fermi level.", "hole_barrier_eV": "The Fermi level less the substrate's valence edge.", "work_of_separation_J_per_m2": "The energy to part the interface into two relaxed slabs, with the film still strained.", "shortest_distance_across_A": "The shortest distance between an atom of the substrate and one of the film.", "interface_dipole_eV": "How far joining raises the film's levels against the substrate's, from where a common vacuum level puts them.", "standard_errors": "Rough allowances for tied endings, a field in a slab, charge in r²SCAN's bands or a semimetal's gap on the k-mesh. They aren't statistical, and leave out the method's own error."}, "search": ["the learned potential PET-MAD, with D3's dispersion, relaxed 32 placings, and has a work of separation of 2.72 J/m² for this one", "TiO₂ ends, before relaxing and in one cell of its face, in O, Ti at 0.9 Å, O at 1.8 Å, O at 2.3 Å", "V₃B₄ ends, before relaxing and in one cell of its face, in V, B at 0.7 Å, B at 1.6 Å, V at 2.5 Å"], "other_endings": [], "bonding": "shortest distance across 1.85 Å (V–O, the film's atom first); contacts within 1.17 times their covalent radii and 0.7 Å of both atoms' shortest: V–O 11.1 per nm² at 1.85–2.10 Å", "structure": {"cell_A": [[2.957, 0.0, 0.0], [0.0, 9.175, 0.0], [0.0, 0.0, 44.8]], "symbols": "O Ti O O Ti O O Ti O O Ti O O Ti O O Ti O O Ti O O Ti O O Ti O O Ti O O Ti O O Ti O O Ti O O Ti O O Ti O O Ti O V B B V B B V V B B V B B V V B B V B B V V B B V B B V V B B V B B V V B B V B B V", "substrate_atoms": 48, "positions_from_the_learned_potential_A": [[2.96, 1.71, 6.95], [1.48, 2.21, 7.92], [0.0, 3.41, 8.7], [1.48, 1.0, 9.29], [2.95, 9.14, 10.16], [1.48, 3.74, 11.06], [0.0, 1.45, 11.57], [1.48, 2.29, 12.48], [0.0, 3.19, 13.38], [1.48, 0.9, 13.87], [0.0, 0.0, 14.77], [1.48, 3.69, 15.67], [0.0, 1.4, 16.17], [1.48, 2.29, 17.07], [0.0, 3.19, 17.96], [1.48, 0.9, 18.46], [0.0, 0.0, 19.36], [1.48, 3.7, 20.3], [2.96, 1.38, 20.85], [1.48, 2.32, 21.65], [2.96, 3.29, 22.6], [1.48, 1.13, 23.26], [2.95, 9.15, 23.8], [1.48, 3.86, 25.0], [2.96, 6.3, 6.95], [1.48, 6.8, 7.92], [0.0, 8.0, 8.7], [1.48, 5.59, 9.29], [2.95, 4.55, 10.16], [1.48, 8.33, 11.06], [0.0, 6.04, 11.57], [1.48, 6.88, 12.48], [0.0, 7.78, 13.38], [1.48, 5.49, 13.87], [0.0, 4.59, 14.77], [1.48, 8.28, 15.67], [0.0, 5.98, 16.17], [1.48, 6.88, 17.07], [0.0, 7.78, 17.96], [1.48, 5.49, 18.46], [0.0, 4.59, 19.36], [1.48, 8.27, 20.26], [2.96, 5.97, 20.83], [1.48, 6.89, 21.6], [2.95, 7.93, 22.48], [1.48, 5.69, 23.22], [2.95, 4.63, 23.88], [1.48, 8.28, 24.72], [0.0, 0.85, 37.85], [1.48, 2.38, 37.35], [0.0, 2.38, 36.38], [1.48, 0.85, 35.48], [0.0, 2.38, 34.65], [1.48, 2.38, 33.72], [0.0, 0.85, 33.05], [1.48, 8.5, 31.41], [0.0, 0.85, 30.75], [1.48, 0.85, 29.8], [2.96, 2.38, 28.97], [1.48, 0.88, 28.05], [0.0, 0.91, 27.09], [1.48, 2.53, 26.5], [0.0, 6.97, 37.85], [1.48, 8.49, 37.35], [0.0, 8.5, 36.38], [1.48, 6.97, 35.48], [0.0, 8.5, 34.65], [1.48, 8.5, 33.72], [0.0, 6.97, 33.05], [1.48, 5.44, 31.41], [0.0, 6.97, 30.75], [1.48, 6.97, 29.82], [2.96, 8.5, 28.95], [1.48, 6.94, 28.08], [2.96, 6.92, 27.18], [1.48, 8.48, 26.54], [0.0, 3.91, 37.85], [1.48, 5.43, 37.35], [0.0, 5.44, 36.38], [1.48, 3.91, 35.48], [0.0, 5.44, 34.65], [1.48, 5.44, 33.72], [0.0, 3.91, 33.05], [1.48, 2.38, 31.41], [2.96, 3.91, 30.77], [1.48, 3.91, 29.85], [2.96, 5.44, 28.98], [1.48, 3.91, 28.15], [2.96, 3.91, 27.31], [1.48, 5.32, 26.51]], "relaxed_positions_A": [[2.96, 1.71, 6.95], [1.48, 2.21, 7.92], [0.0, 3.41, 8.7], [1.48, 1.0, 9.29], [2.95, 9.14, 10.16], [1.48, 3.74, 11.06], [0.0, 1.45, 11.57], [1.48, 2.29, 12.48], [0.0, 3.19, 13.38], [1.48, 0.9, 13.87], [0.0, 0.0, 14.77], [1.48, 3.69, 15.67], [0.0, 1.4, 16.17], [1.48, 2.29, 17.07], [0.0, 3.19, 17.96], [1.48, 0.9, 18.46], [0.0, 0.0, 19.36], [1.48, 3.69, 20.27], [2.96, 1.37, 20.83], [1.48, 2.32, 21.67], [2.96, 3.28, 22.57], [1.48, 1.11, 23.24], [2.96, 9.14, 23.84], [1.48, 3.83, 24.95], [2.96, 6.3, 6.95], [1.48, 6.8, 7.92], [0.0, 8.0, 8.7], [1.48, 5.59, 9.29], [2.95, 4.55, 10.16], [1.48, 8.33, 11.06], [0.0, 6.04, 11.57], [1.48, 6.88, 12.48], [0.0, 7.78, 13.38], [1.48, 5.49, 13.87], [0.0, 4.59, 14.77], [1.48, 8.28, 15.67], [0.0, 5.98, 16.17], [1.48, 6.88, 17.07], [0.0, 7.78, 17.96], [1.48, 5.49, 18.46], [0.0, 4.59, 19.36], [1.48, 8.25, 20.24], [2.96, 5.96, 20.82], [1.48, 6.9, 21.62], [2.96, 7.91, 22.48], [1.48, 5.69, 23.22], [2.96, 4.62, 23.89], [1.48, 8.25, 24.7], [0.0, 0.83, 37.85], [1.48, 2.36, 37.34], [0.0, 2.36, 36.37], [1.48, 0.83, 35.48], [-0.0, 2.36, 34.65], [1.48, 2.36, 33.71], [-0.0, 0.83, 33.05], [1.48, 8.48, 31.41], [-0.0, 0.83, 30.74], [1.48, 0.84, 29.8], [2.96, 2.35, 28.97], [1.48, 0.86, 28.03], [-0.0, 0.88, 27.11], [1.48, 2.52, 26.49], [0.0, 6.95, 37.85], [1.48, 8.47, 37.34], [0.0, 8.48, 36.37], [1.48, 6.95, 35.48], [-0.0, 8.48, 34.65], [1.48, 8.48, 33.71], [-0.0, 6.95, 33.05], [1.48, 5.42, 31.41], [-0.0, 6.95, 30.74], [1.48, 6.95, 29.81], [2.96, 8.49, 28.94], [1.48, 6.93, 28.05], [2.96, 6.9, 27.15], [1.48, 8.46, 26.53], [0.0, 3.89, 37.85], [1.48, 5.42, 37.34], [0.0, 5.42, 36.37], [1.48, 3.89, 35.48], [-0.0, 5.42, 34.65], [1.48, 5.42, 33.71], [-0.0, 3.89, 33.05], [1.48, 2.36, 31.41], [2.96, 3.89, 30.76], [1.48, 3.89, 29.85], [2.96, 5.43, 28.97], [1.48, 3.89, 28.14], [2.96, 3.88, 27.29], [1.48, 5.27, 26.48]], "largest_force_eV_per_A": 0.033}, "notes_on_the_results": {"warnings": ["The Fermi level has reached r²SCAN's own conduction band, whose carriers hold it back, so the barriers are less sure. The edges are read just behind the relaxed atoms."]}, "run_times": ["structure search with the learned potential PET-MAD and D3 (90 atoms): 132 s on 16 vCPUs (AMD EPYC).", "r²SCAN+rVV10 potentials and edges of a bulk crystal in our DFT code (6 atoms): 4 s on 16 vCPUs (AMD EPYC).", "HSE06 band edges of a bulk crystal in our DFT code (6 atoms): 6 s on 16 vCPUs (AMD EPYC).", "r²SCAN+rVV10 relaxation of a slab in our DFT code, 3 runs (42 to 90 atoms): 38 to 125 s each on 16 vCPUs (Intel Xeon).", "r²SCAN+rVV10 single point of a slab in our DFT code, 3 runs (42 to 90 atoms): 30 to 276 s each on 16 vCPUs (Intel Xeon)."]}